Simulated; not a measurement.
{"property": "nucleation of a metal on a surface: a small cluster, flat against heaped", "metal": "W", "atoms": 3, "substrate": "Si(111), with one CH₃ on each top Si atom", "series": ["W clusters on Si(111), with one CH₃ on each top Si atom, by the number of atoms", "Clusters of 3 atoms on Si(111), with one CH₃ on each top Si atom, by the metal", "Clusters of 3 W atoms, by the substrate"], "slab": "The slab was cut from the bulk crystal, with 3 bilayers and an H-capped back. The lowest bilayer and its H are held. Its cell has 99 atoms. A cluster on top may be only metastable, and bindings can't be compared between metals here.", "method": "Plane-wave PAW DFT, with a dipole correction, a 2×2 k-mesh and 0.03 eV of Gaussian smearing, from which the energies are extrapolated to none. r²SCAN+rVV10 (cutoff 510 eV) chose the structures. PBEsol (510 eV) and rev-vdW-DF2 (510 eV) relaxed those again wherever they give a value, with no wider search. All are on r²SCAN+rVV10's lattice. In the DFT code each final energy had a search for lower electronic states with collinear spins, which doesn't try every magnetic order. There is no spin–orbit, zero-point or thermal term, and no vibrations were calculated. The free atom is in each method's lowest state, which needn't be the real atom's.", "search": "The learned potentials PET-MAD-S v1.6.0 and PET-OMat-S v1.0.0 (with D3) and a third one relaxed 370 random, grown and altered starts, and any that split or came within 4.3 Å of its periodic image was dropped. r²SCAN+rVV10 at 450 eV on a 1×1 k-mesh shifted off Γ began to relax 20 of their low structures, and went on with 9, of which 4 had the full settings. A potential also chose some of the relaxations' steps, but every structure here ends on DFT's own forces (at most 0.06 eV/Å, or 0.08 in the other relaxed methods).", "definitions": "A cluster is heaped if an atom sits on top of others, or stands over 1.2 Å above one and clearly further from the slab, so an upright one counts. Any other is called flat, and can be tilted, puckered or even three-dimensional. Either may be a saddle. One under which a bond of the slab has parted counts apart, as reacted. Reactions, alloying and defects weren't searched for. But for their difference, the energies are of the lower of flat and heaped, and a positive binding is a gain.", "known_errors": "This method missed our own marks against measurements. In r²SCAN+rVV10, dimers' binding on metals had a median error of 47% (0.09 eV; always guessing the measured median gives 34%), too strong in 6 of 14, with the right sign in 10 of 11 changes over 0.1 eV. Lone atoms' binding, nearly all on metals, had a median error of 26% (0.53 eV; always guessing the measured median gives 15%), too strong in 21 of 26, with the right sign in 48 of 62 changes over 0.1 eV. Whether the flat cluster of six is the lower gave the observed wetting in 50 of 59 pairs, and wrongly said 'wets' in 9 and 'does not wet' in 0, while guessing that metals alone are wetted gets 50. No nitride, silica or passivated face was among these. A search of twice the effort from another seed, on 25 random pairs of this sort, ended over 0.1 eV lower for 8 of 129 structures and as much higher for 1 (by at most 1.2 eV, or 11% of that one's binding against free atoms). It found 6 forms that the first hadn't, and missed 3. With a denser mesh (and a metal one layer thicker) or a wider sheet, the binding per atom of 12 clusters of four against free atoms moved by at most 0.09 eV (2%). Heaped less flat moved by at most 0.11 eV (10% of its mean size), but for one case whose new search missed the lowest heap, by 2.0 eV.", "doubts": ["Some of these results are doubtful; see the notes after them."], "note": "Its flat form's atoms differ in height by 1.0 Å, so that form isn't a level layer.", "reacted_over_the_lowest_intact_in_r²SCAN+rVV10_eV": -3.02, "structures_in_r²SCAN+rVV10": {"surface_cell_ang": [[11.53, 0.0], [-5.77, 9.99]], "flat": {"shape": "planar", "raised_atoms": 0, "distances_between_neighbours_ang": [2.24, 2.28, 2.28], "each_atom's_nearest_in_the_slab_ang": ["H 2.26, H 2.54, C 2.57, H 2.58", "H 3.34", "H 3.17"], "heights_over_the_clean_slab's_highest_atom_but_H_ang": [2.5, 3.51, 3.53], "largest_move_of_a_slab_atom_but_H_ang": 0.1, "bader_charge_e": 0.07, "atoms'_Hirshfeld_moments_muB": [0.7, -0.4, -0.3], "moment_of_the_cell_muB": 0.0, "highest_filled_and_lowest_empty_level_on_the_mesh_from_the_vacuum_eV": [-4.02, -3.51], "binding_within_the_cluster_lifted_off_and_frozen_eV": 8.17, "binding_of_that_frozen_cluster_to_the_slab_eV": 0.72, "distance_to_its_periodic_image_ang": 9.3, "atoms_from_its_middle_ang": ["W 0.00 -1.14 -0.68", "W 1.12 0.58 0.33", "W -1.12 0.56 0.35"], "nearest_slab_atoms_ang": ["H 0.32 -0.52 -2.83", "H -1.14 -1.60 -2.90", "C -0.10 -1.47 -3.23", "H 0.51 -2.32 -2.92", "H -1.40 1.16 -2.75", "H 0.84 1.79 -2.77"]}, "heaped": {"shape": "planar", "raised_atoms": 2, "distances_between_neighbours_ang": [2.24, 2.26, 2.34], "each_atom's_nearest_in_the_slab_ang": ["H 2.25, H 2.33, H 2.33, H 2.37, C 2.72, C 2.79", "H 3.07", "H 3.91"], "heights_over_the_clean_slab's_highest_atom_but_H_ang": [1.85, 3.47, 4.02], "largest_move_of_a_slab_atom_but_H_ang": 0.12, "bader_charge_e": 0.11, "atoms'_Hirshfeld_moments_muB": [-0.7, 0.3, 0.5], "moment_of_the_cell_muB": 0.0, "highest_filled_and_lowest_empty_level_on_the_mesh_from_the_vacuum_eV": [-3.73, -3.56], "binding_within_the_cluster_lifted_off_and_frozen_eV": 8.14, "binding_of_that_frozen_cluster_to_the_slab_eV": 0.7, "distance_to_its_periodic_image_ang": 9.7, "atoms_from_its_middle_ang": ["W -0.27 0.30 -1.26", "W 1.06 -0.73 0.36", "W -0.79 0.43 0.91"], "nearest_slab_atoms_ang": ["H -1.88 0.03 -2.82", "H -0.83 -1.47 -2.67", "H 1.03 1.52 -2.76", "H -0.69 2.11 -2.74", "H 1.34 -1.21 -2.67", "C -1.72 -1.01 -3.15", "C 0.32 2.28 -3.13", "H -2.91 1.71 -2.60", "H -2.58 -1.55 -2.77", "H 2.73 -0.12 -2.73", "H 0.65 3.23 -2.69"]}, "reacted": {"shape": "planar", "distances_between_neighbours_ang": [2.31, 2.35, 2.38], "each_atom's_nearest_in_the_slab_ang": ["H 1.73, H 1.96, C 2.50, C 2.58", "C 2.21, C 2.39, H 2.39, Si 2.53", "H 1.77, C 2.12"], "heights_over_the_clean_slab's_highest_atom_but_H_ang": [1.33, 0.03, 1.96], "slab_bonds_parted": {"C–H": 2}, "largest_move_of_a_slab_atom_but_H_ang": 0.73, "bader_charge_e": 2.07, "atoms'_Hirshfeld_moments_muB": [0.0, 0.0, 0.0], "moment_of_the_cell_muB": 0.0, "highest_filled_and_lowest_empty_level_on_the_mesh_from_the_vacuum_eV": [-4.65, -3.71], "distance_to_its_periodic_image_ang": 9.5, "atoms_from_its_middle_ang": ["W 0.52 1.21 0.22", "W -0.80 -0.17 -1.08", "W 0.28 -1.04 0.85"], "nearest_slab_atoms_ang": ["H -0.45 1.48 1.63", "H -0.57 -1.47 2.35", "H 2.28 1.03 -0.64", "C 0.73 -2.00 -0.98", "C -1.57 1.90 -1.13", "H -0.99 2.73 -0.69", "H 1.85 2.88 -0.72", "H -2.60 -1.69 -0.62", "C 2.46 2.06 -1.12", "Si 0.46 -1.35 -2.92", "H 1.81 -1.92 -1.19", "H 0.45 -3.06 -0.96", "H -2.55 1.96 -0.64", "Si -1.54 -0.24 -3.78", "C -3.54 -1.40 -1.11", "Si -1.59 2.01 -3.00", "H -3.86 -0.45 -0.68", "H 3.48 2.25 -0.79"]}}, "lone_adatom": {"in_r²SCAN+rVV10": {"each_atom's_nearest_in_the_slab_ang": ["H 2.79, H 2.85, H 2.93"], "heights_over_the_clean_slab's_highest_atom_but_H_ang": [2.78], "largest_move_of_a_slab_atom_but_H_ang": 0.02, "bader_charge_e": 0.05, "atoms'_Hirshfeld_moments_muB": [5.7], "moment_of_the_cell_muB": 6.0, "highest_filled_and_lowest_empty_level_on_the_mesh_from_the_vacuum_eV": [-4.2, -2.97]}}, "free_atom's_unpaired_electrons": {"r²SCAN+rVV10": 6.0, "HSE06+D3(BJ)": 6.0}, "bulk_metal_cohesive_energy_eV": {"r²SCAN+rVV10": 8.35}, "clean_slab_in_r²SCAN+rVV10": {"band_edges_from_the_vacuum_on_a_3x3_mesh_through_Gamma_eV": [-3.96, -2.72]}, "other_runs": "Those of the lone adatom, the clean slab and the other references are in this pair's record of two atoms, and each smaller cluster's in its own.", "notes_on_the_results": {"doubts": ["With 1 and 3 W a reacted structure lies lower in r²SCAN+rVV10, so the intact ones that the energies use are only metastable."]}, "run_times": ["relaxations with a learned potential, and not DFT, 4 runs (102 atoms): 1 to 12 s each on one shared H100.", "search for a cluster's structures on the learned potential PET-MAD-S v1.6.0 (102 atoms): 706 s on 8 vCPUs (AMD EPYC).", "search for a cluster's structures on the learned potential PET-OMat-S v1.0.0 (102 atoms): 1,048 s on 8 vCPUs (AMD EPYC).", "r²SCAN+rVV10 points of a first look at a cluster, in the DFT code, 7 runs (102 atoms): 213 to 441 s each on 8 vCPUs (AMD EPYC).", "r²SCAN+rVV10 points of a first look at a cluster (first steps chosen on PET-MAD-S v1.6.0, corrected to them), in the DFT code, 4 runs (102 atoms): 241 to 296 s each on 8 vCPUs (AMD EPYC).", "r²SCAN+rVV10 points of a first look at a cluster (first steps chosen on PET-OMat-S v1.0.0, corrected to them), in the DFT code, 9 runs (102 atoms): 255 to 815 s each on 8 vCPUs (AMD EPYC, Intel Xeon).", "r²SCAN+rVV10 points that relax a cluster (first steps chosen on PET-MAD-S v1.6.0, corrected to them), in the DFT code, 3 runs (102 atoms): 77 to 430 s each on 8 vCPUs (AMD EPYC).", "r²SCAN+rVV10 points that relax a cluster (first steps chosen on PET-OMat-S v1.0.0, corrected to them), in the DFT code, 4 runs (102 atoms): 245 to 1,052 s each on 8 vCPUs (AMD EPYC).", "r²SCAN+rVV10 points that relax a cluster, in the DFT code, 2 runs (102 atoms): 57 to 605 s each on 8 vCPUs (AMD EPYC).", "r²SCAN+rVV10 points that relax a cluster, with the search for lower states (first steps chosen on PET-MAD-S v1.6.0, corrected to them), in the DFT code (102 atoms): 390 s on 16 vCPUs (AMD EPYC).", "r²SCAN+rVV10 points that relax a cluster, with the search for lower states (first steps chosen on PET-OMat-S v1.0.0, corrected to them), in the DFT code, 2 runs (102 atoms): 403 to 647 s each on 16 vCPUs (AMD EPYC).", "r²SCAN+rVV10 points that relax a cluster, with the search for lower states, in the DFT code (102 atoms): 322 s on 16 vCPUs (AMD EPYC).", "PBEsol points that relax a cluster, with the search for lower states (first steps chosen on PET-MAD-S v1.6.0, corrected to them), in the DFT code (102 atoms): 468 s on 16 vCPUs (AMD EPYC).", "rev-vdW-DF2 points that relax a cluster, with the search for lower states (first steps chosen on PET-MAD-S v1.6.0, corrected to them), in the DFT code (102 atoms): 564 s on 16 vCPUs (AMD EPYC).", "r²SCAN+rVV10 single points of a cluster lifted off its slab, with the search for lower states, in the DFT code, 2 runs (3 atoms): 147 to 164 s each on 8 vCPUs (AMD EPYC).", "PBEsol points that relax a cluster, with the search for lower states, in the DFT code (102 atoms): 631 s on 16 vCPUs (AMD EPYC).", "rev-vdW-DF2 points that relax a cluster, with the search for lower states, in the DFT code (102 atoms): 572 s on 16 vCPUs (AMD EPYC)."]}